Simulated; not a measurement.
{"formula": "La(OH)2Cl", "space_group": "Pnma", "property": "effective masses", "method": {"name": "r²SCAN without spin–orbit coupling or phonons, as the bare bands' conductivity masses, averaged over each edge's carriers at 300 K", "program": "The DFT code and BoltzTraP2 26.3.1"}, "notes": ["A carrier's mass is the harmonic mean over directions.", "The distance to the next band is the least at one k-point, among the states within 0.1 eV of the edge.", "The remaining notes are on the crystal's structure and ground state.", "The gap in r²SCAN is typically 20 to 30% too narrow, by our tests."], "caution": "Some of these results are doubtful; see the notes after them.", "structure": {"cell": {"a": 12.691, "b": 3.986, "c": 6.326}, "sites": [["La", "4c", 0.0671, 0.25, 0.2465], ["O", "4c", 0.0419, 0.25, 0.6364], ["O", "4c", 0.4171, 0.25, 0.4999], ["H", "4c", 0.11, 0.25, 0.7053], ["H", "4c", 0.3479, 0.25, 0.4363], ["Cl", "4c", 0.2755, 0.25, 0.9373]], "relaxed_in": "r²SCAN", "starting_structure": "a guess, made by putting other elements into another crystal's structure, and relaxing or resizing it with learned potentials"}, "values": {"electron_mass_mₑ": 3.0, "electron_masses_by_direction_mₑ": {"along b": 1.7, "along a": 4.3, "along c": 6.0}, "electron_density_of_states_mass_mₑ": 2.8, "effective_density_of_conduction_states_at_300_K_per_cm3": 1.2e+20, "conduction_bottom_at": "Γ", "distance_to_the_next_conduction_band_eV": 0.0, "hole_mass_mₑ": 2.0, "hole_masses_by_direction_mₑ": {"along c": 1.8, "along b": 2.1, "along a": 2.3}, "hole_density_of_states_mass_mₑ": 2.6, "effective_density_of_valence_states_at_300_K_per_cm3": 1e+20, "valence_top_at": "Γ", "distance_to_the_next_valence_band_eV": 0.0}, "ground_state": {"method": "r²SCAN", "program": "dft", "energy_above_hull_meV_per_atom": 0, "magnetic_order": "none"}, "notes_on_the_results": {"on_the_method": {"known_error": "We have no test on bands as narrow as its electrons', whose masses depend strongly on the functional, and whose real carriers often hop as small polarons, while in our tests the holes' masses of nine semiconductors were 13% off HSE06's."}}, "run_times": {"this_property": ["r²SCAN single point with band energies, 6 runs (24 atoms, 30 k-points): from 7 s (bands at 42 k-points) to 41 s (bands at 320 k-points) on 16 vCPUs (Intel Xeon), summing to 2.4 min.", "BoltzTraP2, band interpolation and Boltzmann transport (24 atoms, 21 bands, 486 irreducible k-points): 14 s on 4 vCPUs (AMD EPYC).", "Together these used 40 vCPU-minutes."]}}